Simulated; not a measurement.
{"property": "nucleation of a metal on a surface: a small cluster, flat against heaped", "metal": "Ni", "atoms": 2, "substrate": "bare rutile TiO₂(110)", "series": ["Ni clusters on bare rutile TiO₂(110), by the number of atoms", "Clusters of 2 atoms on bare rutile TiO₂(110), by the metal", "Clusters of 2 Ni atoms, by the substrate"], "slab": "The slab was cut from the bulk crystal, with 3 trilayers, of which the lowest is held. Its back has split water, which stands in for the crystal below. Its cell has 126 atoms. Binding on this face swings with the number of layers. The slab's highest filled level lies in its lower half, about 0.3 eV inside the upper half's gap.", "method": "Plane-wave PAW DFT, with a dipole correction, a 2×2 k-mesh and 0.03 eV of Gaussian smearing, from which the energies are extrapolated to none. r²SCAN+rVV10 (cutoff 570 eV) chose the structures. PBEsol (510 eV) and rev-vdW-DF2 (510 eV) relaxed those again wherever they give a value, with no wider search. All are on r²SCAN+rVV10's lattice. HSE06+D3(BJ) (510 eV) gives single points on r²SCAN+rVV10's structures. In the DFT code each final energy had a search for lower electronic states with collinear spins, which doesn't try every magnetic order. There is no spin–orbit, zero-point or thermal term, and no vibrations were calculated. The free atom is in each method's lowest state, which needn't be the real atom's.", "search": "The learned potentials PET-MAD-S v1.6.0 and PET-OMat-S v1.0.0 (with D3) and a third one relaxed 350 random, grown and altered starts, and any that split or came within 4.3 Å of its periodic image was dropped. r²SCAN+rVV10 at 450 eV on a 1×1 k-mesh shifted off Γ began to relax 18 of their low structures, and went on with 9, of which 4 had the full settings. A potential also chose some of the relaxations' steps, but every structure here ends on DFT's own forces (at most 0.06 eV/Å, or 0.08 in the other relaxed methods).", "definitions": "A cluster is heaped if an atom sits on top of others, or stands over 1.2 Å above one and clearly further from the slab, so an upright one counts. Any other is called flat, and can be tilted, puckered or even three-dimensional. Either may be a saddle. One under which a bond of the slab has parted counts apart, as reacted. Reactions, alloying and defects weren't searched for. But for their difference, the energies are of the lower of flat and heaped, and a positive binding is a gain.", "known_errors": "This method missed our own marks against measurements. In r²SCAN+rVV10, dimers' binding on metals had a median error of 47% (0.09 eV; always guessing the measured median gives 34%), too strong in 6 of 14, with the right sign in 10 of 11 changes over 0.1 eV. Lone atoms' binding, nearly all on metals, had a median error of 26% (0.53 eV; always guessing the measured median gives 15%), too strong in 21 of 26, with the right sign in 48 of 62 changes over 0.1 eV. Whether the flat cluster of six is the lower gave the observed wetting in 50 of 59 pairs, and wrongly said 'wets' in 9 and 'does not wet' in 0, while guessing that metals alone are wetted gets 50. No nitride, silica or passivated face was among these. A search of twice the effort from another seed, on 25 random pairs of this sort, ended over 0.1 eV lower for 8 of 129 structures and as much higher for 1 (by at most 1.2 eV, or 11% of that one's binding against free atoms). It found 6 forms that the first hadn't, and missed 3. With a denser mesh (and a metal one layer thicker) or a wider sheet, the binding per atom of 12 clusters of four against free atoms moved by at most 0.09 eV (2%). Heaped less flat moved by at most 0.11 eV (10% of its mean size), but for one case whose new search missed the lowest heap, by 2.0 eV.", "doubts": ["Some of these results are doubtful; see the notes after them."], "energies_eV": {"binding per atom, against lone adatoms": {"r²SCAN+rVV10": 0.33, "rev-vdW-DF2": 0.15, "HSE06+D3(BJ)": 0.37}, "binding of the last atom, against a lone adatom": {"r²SCAN+rVV10": 0.67, "rev-vdW-DF2": 0.3, "HSE06+D3(BJ)": 0.74}, "energy per atom over the bulk metal": {"r²SCAN+rVV10": 1.87, "PBEsol": 2.12, "rev-vdW-DF2": 1.98}, "binding per atom, against free atoms": {"r²SCAN+rVV10": 2.98, "PBEsol": 3.34, "rev-vdW-DF2": 2.9, "HSE06+D3(BJ)": 2.43}}, "agreement_on_the_sign": {"binding per atom, against lone adatoms": "all 3 methods agree"}, "forms_not_found": {"heaped": "Of the heaped structures that r²SCAN+rVV10 followed, 8 became flat."}, "structures_in_r²SCAN+rVV10": {"surface_cell_ang": [[10.97, 0.0], [3.31, 10.46]], "flat": {"shape": "a line", "raised_atoms": 0, "distances_between_neighbours_ang": [2.39], "each_atom's_nearest_in_the_slab_ang": ["O 1.98, O 2.05", "O 1.98, O 2.04"], "heights_over_the_clean_slab's_highest_atom_but_H_ang": [0.6, 0.6], "largest_move_of_a_slab_atom_but_H_ang": 0.21, "bader_charge_e": 0.69, "atoms'_Hirshfeld_moments_muB": [1.1, 1.1], "moment_of_the_cell_muB": 2.0, "highest_filled_and_lowest_empty_level_on_the_mesh_from_the_vacuum_eV": [-5.42, -4.91], "binding_within_the_cluster_lifted_off_and_frozen_eV": 1.87, "binding_of_that_frozen_cluster_to_the_slab_eV": 4.09, "distance_to_its_periodic_image_ang": 9.8, "atoms_from_its_middle_ang": ["Ni -0.71 0.96 0.00", "Ni 0.71 -0.96 0.00"], "nearest_slab_atoms_ang": ["O 0.05 -1.53 -1.79", "O -1.45 0.51 -1.78", "O 2.33 -2.06 -0.58", "O -1.26 2.84 -0.58", "Ti 0.64 0.47 -1.85", "Ti 1.27 -3.15 -1.74", "Ti -2.62 2.16 -1.74", "O 1.11 2.35 -1.80", "O 2.57 0.35 -1.81", "O 0.09 -3.94 -0.61", "O -3.73 1.28 -0.61", "Ti -1.83 -1.34 -2.05"]}}, "states_in_HSE06+D3(BJ)": {"flat": {"moment_of_the_cell_muB": 2.0, "highest_filled_and_lowest_empty_level_on_the_mesh_from_the_vacuum_eV": [-5.55, -4.52]}, "clean slab": {"band_edges_from_the_vacuum_on_a_2x2_mesh_through_Gamma_eV": [-8.27, -4.88]}}, "lone_adatom": {"binding_against_the_free_atom_eV": {"r²SCAN+rVV10": 2.65, "rev-vdW-DF2": 2.75, "HSE06+D3(BJ)": 2.06}, "in_r²SCAN+rVV10": {"each_atom's_nearest_in_the_slab_ang": ["O 1.81, O 1.81"], "heights_over_the_clean_slab's_highest_atom_but_H_ang": [1.09], "largest_move_of_a_slab_atom_but_H_ang": 0.3, "bader_charge_e": 0.79, "atoms'_Hirshfeld_moments_muB": [0.9], "moment_of_the_cell_muB": 1.0, "work_function_eV": 4.28}}, "free_atom's_unpaired_electrons": {"r²SCAN+rVV10": 2.0, "PBEsol": 2.0, "rev-vdW-DF2": 2.0, "HSE06+D3(BJ)": 2.0}, "bulk_metal_cohesive_energy_eV": {"r²SCAN+rVV10": 4.85, "PBEsol": 5.46, "rev-vdW-DF2": 4.88}, "clean_slab_in_r²SCAN+rVV10": {"band_edges_from_the_vacuum_on_a_2x2_mesh_through_Gamma_eV": [-7.53, -5.3]}, "notes_on_the_results": {"doubts": ["The program questioned the state or energy of the lone adatom in HSE06+D3(BJ) (changed_filling, excitonic_instability), the flat cluster in HSE06+D3(BJ) (dispersion_reference_change) and the free atom in rev-vdW-DF2 (unconfirmed_state)."]}, "run_times": ["relaxations with a learned potential, and not DFT, 6 runs (127 to 128 atoms): 1 to 19 s each on one shared H100.", "search for a cluster's structures on the learned potential PET-MAD-S v1.6.0, 2 runs (127 to 128 atoms): 568 to 839 s each on 8 vCPUs (AMD EPYC).", "search for a cluster's structures on the learned potential PET-OMat-S v1.0.0, 2 runs (127 to 128 atoms): 300 to 993 s each on 8 vCPUs (AMD EPYC).", "r²SCAN+rVV10 points of a first look at a cluster, in the DFT code, 12 runs (127 to 128 atoms): 216 to 881 s each on 8 vCPUs (AMD EPYC, AMD EPYC 9755, Intel Xeon).", "r²SCAN+rVV10 points of a first look at a cluster (first steps chosen on PET-MAD-S v1.6.0, corrected to them), in the DFT code, 6 runs (127 to 128 atoms): 296 to 900 s each on 8 vCPUs (AMD EPYC, AMD EPYC 9755, Intel Xeon).", "r²SCAN+rVV10 points of a first look at a cluster (first steps chosen on PET-OMat-S v1.0.0, corrected to them), in the DFT code, 8 runs (127 to 128 atoms): 336 to 608 s each on 8 vCPUs (AMD EPYC, AMD EPYC 9755, Intel Xeon).", "r²SCAN+rVV10 points that relax a cluster (first steps chosen on PET-MAD-S v1.6.0, corrected to them), in the DFT code, 5 runs (127 to 128 atoms): 305 to 3,119 s each on 8 vCPUs (AMD EPYC, AMD EPYC 9755).", "r²SCAN+rVV10 points that relax a cluster, in the DFT code, 3 runs (128 atoms): 254 to 3,640 s each on 8 vCPUs (AMD EPYC, AMD EPYC 9755).", "r²SCAN+rVV10 points that relax a cluster (first steps chosen on PET-OMat-S v1.0.0, corrected to them), in the DFT code, 3 runs (127 to 128 atoms): 387 to 1,125 s each on 8 vCPUs (AMD EPYC, Intel Xeon).", "r²SCAN+rVV10 points that relax a cluster, with the search for lower states (first steps chosen on PET-MAD-S v1.6.0, corrected to them), in the DFT code, 2 runs (128 atoms): 602 to 902 s each on 16 vCPUs (AMD EPYC).", "r²SCAN+rVV10 points that relax a cluster, with the search for lower states, in the DFT code, 4 runs (128 atoms): 1,983 to 3,392 s each on 16 vCPUs (AMD EPYC, Intel Xeon).", "PBEsol points that relax a cluster, with the search for lower states (first steps chosen on PET-MAD-S v1.6.0, corrected to them), in the DFT code (128 atoms): 359 s on 16 vCPUs (Intel Xeon).", "rev-vdW-DF2 points that relax a cluster, with the search for lower states (first steps chosen on PET-MAD-S v1.6.0, corrected to them), in the DFT code (128 atoms): 540 s on 16 vCPUs (AMD EPYC).", "HSE06+D3(BJ) single point of a cluster on its slab, with the search for lower states, in the DFT code, 2 runs (127 to 128 atoms): 88 to 123 s each on one H100.", "r²SCAN+rVV10 single points of a cluster lifted off its slab, with the search for lower states, in the DFT code (2 atoms): 284 s on 8 vCPUs (AMD EPYC).", "r²SCAN+rVV10 relaxation of a clean slab (126 atoms): 274 s on 16 vCPUs (AMD EPYC).", "test of whether clusters break a slab's bonds, on the learned potential PET-MAD-S v1.6.0 (130 atoms): 468 s on 4 vCPUs (AMD EPYC).", "test of whether clusters break a slab's bonds, on the learned potential PET-OMat-S v1.0.0 (130 atoms): 292 s on 4 vCPUs (AMD EPYC).", "drawing of a cluster's random starts, 14 runs (127 to 132 atoms): 3 to 5 s each on 4 vCPUs (AMD EPYC, Intel Xeon).", "r²SCAN+rVV10 points that relax a cluster, with the search for lower states (first steps chosen on PET-OMat-S v1.0.0, corrected to them), in the DFT code (127 atoms): 1,019 s on 16 vCPUs (Intel Xeon 6975P-C).", "PBEsol relaxation of a clean slab, 2 runs (126 atoms): 44 to 120 s each on 16 vCPUs (AMD EPYC).", "PBEsol points that relax a cluster, with the search for lower states (first steps chosen on PET-OMat-S v1.0.0, corrected to them), in the DFT code (127 atoms): 1,314 s on 16 vCPUs (AMD EPYC 9755).", "rev-vdW-DF2 relaxation of a clean slab, 2 runs (126 atoms): 45 to 141 s each on 16 vCPUs (AMD EPYC).", "rev-vdW-DF2 points that relax a cluster, with the search for lower states (first steps chosen on PET-OMat-S v1.0.0, corrected to them), in the DFT code (127 atoms): 938 s on 16 vCPUs (AMD EPYC).", "r²SCAN+rVV10 single point of a clean slab, with the search for lower states, in the DFT code (126 atoms): 204 s on 16 vCPUs (AMD EPYC).", "r²SCAN+rVV10 states of a free atom in the DFT code (1 atoms): 123 s on 8 vCPUs (AMD EPYC).", "r²SCAN+rVV10 relaxation of a bulk metal in the DFT code (1 atoms): 11 s on 8 vCPUs (AMD EPYC).", "r²SCAN+rVV10 single point of a clean slab, for its band edges, in the DFT code (126 atoms): 11 s on one H200.", "PBEsol single point of a clean slab, with the search for lower states, in the DFT code (126 atoms): 107 s on 16 vCPUs (AMD EPYC).", "PBEsol states of a free atom in the DFT code (1 atoms): 27 s on 8 vCPUs (AMD EPYC).", "PBEsol relaxation of a bulk metal in the DFT code (1 atoms): 9 s on 8 vCPUs (AMD EPYC).", "rev-vdW-DF2 single point of a clean slab, with the search for lower states, in the DFT code (126 atoms): 108 s on 16 vCPUs (AMD EPYC).", "rev-vdW-DF2 states of a free atom in the DFT code (1 atoms): 324 s on 8 vCPUs (AMD EPYC).", "rev-vdW-DF2 relaxation of a bulk metal in the DFT code (1 atoms): 10 s on 8 vCPUs (AMD EPYC).", "HSE06+D3(BJ) single point of a clean slab, with the search for lower states, in the DFT code (126 atoms): 60 s on one H200.", "HSE06+D3(BJ) states of a free atom in the DFT code (1 atoms): 253 s on 8 vCPUs (AMD EPYC).", "HSE06+D3(BJ) single point of a clean slab, for its band edges, in the DFT code (126 atoms): 9 s on one H200."]}